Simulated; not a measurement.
{"property": "how strain changes a point defect's energies", "host": "rutile SnO2", "formula": "SnO2", "defect": "a vacancy of O paired with an interstitial H", "symbol": "v_O–H_i", "method": "Plane-wave PAW DFT, in a supercell of 120 sites with one k-point away from Γ, Gaussian smearing of 0.01 eV and no symmetry, at 0 K and without vibrations, dispersion or spin–orbit coupling. Each charge starts from its own lowest site, structure and spin, which a search of many sites, rebonded shapes and random moves had found in r²SCAN and HSE06, without strain and with an older build. HSE06 relaxed the atoms to 0.005 eV/Å without strain, and to 0.01 at each strain of the series. DD-r²SCAN and r²SCAN each moved the atoms again, without strain. Each method has its own lattice and elastic constants, and its cutoff's middle is 510 eV in HSE06, 570 eV in DD-r²SCAN and 570 eV in r²SCAN. DD-r²SCAN is a dielectric-dependent global hybrid on r²SCAN, whose 24.3% of exact exchange is the inverse of r²SCAN's optical permittivity. G₀W₀ gives only the slope of the host's gap, on r²SCAN's orbitals and lattice and among 4×4×4 k-points, and warned that its gap or screening isn't converged. Each relaxed cell was searched for lower electronic states. A strained one starts from the unstrained structure and magnetic order, so another form may come lower under strain. Dipoles come from the stress less the perfect supercell's, averaged over the defect's own symmetry. Charged formation energies have Kumagai and Oba's correction, with r²SCAN's static permittivity and its slope in the strain. Their dipoles take the band edge's own slope, in place of the program's estimated offset.", "known_error": "Against measurements, and as a share of their mean size, HSE06 missed the volumes of 12 dopants in Si, Ge, GaAs and diamond by 20% on average, the pressure shifts of 16 levels in Si, Ge, GaAs and InP by 19%, and the traceless dipoles of 6 defects in Si and diamond by 26%, with every clear sign right. Most of those levels' shifts are largely the band's own. No other host was checked, and so no oxide or nitride.", "definitions": "Strain and stress are positive in tension. The conventional cell's a lies along x and its b in the plane of x and y, and tensors are listed as xx, yy, zz, yz, xz and xy. The elastic dipole is minus the formation energy's slope in the strain, with the atoms' chemical potentials fixed. The relaxation volume is that energy's slope in the pressure, where 1 Å³ is 6.24 meV/GPa. It's the crystal's change of volume at a fixed number of sites. An atom's listed neighbours are only its nearest, and may leave out bonds that are over about a tenth longer. So these volumes and the series leave out the new site that a vacancy's atom may take elsewhere, which its formation volume and enthalpy would include. A charged defect's values depend on where its electrons go, and have the Fermi level tied to the valence band's top unless they name the conduction band. Where a strain splits either edge, dipoles and slopes take its mean, while the series takes the highest valence state and the lowest conduction one. Under biaxial strain the crystal is a film on the named plane with a free face, and under uniaxial stress a bar along the named direction with free sides, both by linear elasticity. Slopes are for the printed orientation under each equivalent plane or direction. The series takes at each sign the one that lowers the energy most, as if the defect could turn. The values hold only for the printed form and its copies under the host's symmetry. Any form on an unlike site or along an unlike bond wasn't strained, though it can lie close in energy and have slopes of the other sign.", "notes": ["At the charge +3: In the search this pair lay above its separated parts at every Fermi level, so it isn't bound, and would last only while they can't move.", "By the search it can also take the charge +1, at which it wasn't strained."], "host_crystal": {"space_group": "P4_2/mnm", "a_b_c_Å": {"HSE06": [4.755, 4.755, 3.188], "DD-r²SCAN": [4.721, 4.721, 3.172], "r²SCAN": [4.76, 4.76, 3.201]}, "volume_per_atom_Å3": {"HSE06": 12.01, "DD-r²SCAN": 11.78, "r²SCAN": 12.08}, "bulk_modulus_GPa": {"HSE06": 206, "DD-r²SCAN": 227, "r²SCAN": 203}, "elastic_constants_in_HSE06_GPa": {"C11": 259, "C12": 173, "C13": 155, "C33": 454, "C44": 101, "C66": 206}, "band_gap_eV": {"HSE06": 2.94, "DD-r²SCAN": 4.32, "r²SCAN": 1.78}, "gap_under_pressure_meV_per_GPa": {"HSE06": 55.0, "DD-r²SCAN": 53.7, "r²SCAN": 53.5, "G₀W₀": 69.0}, "dipole_to_add_per_unit_charge_for_the_conduction_band_in_HSE06_eV": [10.5, 10.5, 15.2, 0.0, 0.0, 0.0]}, "states": [{"charge": 3, "net_spin_μB": 0, "structure_in_HSE06": {"point_group_within_0.1_Å": "1", "in_words": "One H lies between the sites, with 1 O at 0.98 Å. A site of O, which in the perfect crystal has 3 neighbours at a mean 2.06 Å, is empty, with 3 Sn at 2.29 to 2.36 Å from its middle. The host's other largest moves are Sn by 0.35 Å and O by 0.34 Å.", "nearest_atoms_Å": ["H 0.65 0.62 0.79", "O 1.41 0.00 0.73", "Sn 0.41 -1.68 -2.54", "Sn -2.30 1.01 -0.80", "Sn 0.33 -1.84 0.97"]}, "Bader_charges_and_volumes_in_HSE06": "H +0.63 e and 1.5 Å³; the perfect host's O -1.32 e and 13.1 Å³; the perfect host's Sn +2.64 e and 9.8 Å³", "elastic_dipole_eV": {"HSE06": [2.3, 5.4, 11.2, -0.5, 0.3, -4.4], "DD-r²SCAN": [1.9, 5.1, 11.6, -0.5, 0.4, -4.4], "r²SCAN": [1.6, 4.9, 11.0, -0.5, 0.4, -3.7]}, "relaxation_volume_Å3": {"HSE06": 4.0, "DD-r²SCAN": 3.5, "r²SCAN": 3.7}, "relaxation_volume_with_the_Fermi_level_at_the_conduction_band_Å3": {"HSE06": 30.4, "DD-r²SCAN": 29.3, "r²SCAN": 29.4}, "slopes_of_the_formation_energy": {"meV_per_%_of_biaxial_strain": {"(0 0 1)": {"HSE06": 0, "DD-r²SCAN": 11, "r²SCAN": 12}}, "meV_per_%_of_strain_under_uniaxial_stress": {"[1 0 0]": {"HSE06": 25, "DD-r²SCAN": 28, "r²SCAN": 29}, "[0 1 0]": {"HSE06": -25, "DD-r²SCAN": -24, "r²SCAN": -24}}}}], "agreement_of_the_methods": "Each of the defect's volumes and slopes has 3 methods. Of the 5 that aren't close to zero, they agree on every sign, and their range is a median 11% of the largest size.", "series_in_HSE06": {"hydrostatic_pressure": {"volume_change_%": [-1.5, 0.0, 1.5], "pressure_GPa": [3.22, 0.0, -2.96], "band_gap_eV": [3.117, 2.944, 2.778], "charge_+3": {"change_in_formation_energy_meV": [69, 0, -85], "the_same_at_the_conduction_band_meV": [587, 0, -584], "mean_distance_from_H_to_its_1_nearest_O_Å": [0.987, 0.984, 0.982], "mean_distance_from_an_empty_site_of_O_to_its_neighbours_Å": [2.305, 2.323, 2.341]}}, "biaxial_strain_on_(0 0 1)": {"strain_%": [-2.0, -1.0, 0.0, 1.0, 2.0], "stress_GPa": [-6.99, -3.38, 0.0, 3.14, 6.02], "volume_change_per_unit_strain": 1.32, "band_gap_eV": [3.184, 3.058, 2.944, 2.844, 2.76], "rise_of_the_valence_top_beyond_its_mean_slope_meV": [-8, -2, 0, -2, -9], "charge_+3": {"change_in_formation_energy_meV": [-60, -12, 0, -23, -83], "the_same_at_the_conduction_band_meV": [659, 329, 0, -324, -636], "mean_distance_from_H_to_its_1_nearest_O_Å": [0.99, 0.987, 0.984, 0.982, 0.98], "mean_distance_from_an_empty_site_of_O_to_its_neighbours_Å": [2.296, 2.309, 2.323, 2.337, 2.35]}}, "uniaxial_stress_along_[1 0 0]_unless_another_is_named": {"strain_%": [-1.0, 0.0, 1.0], "stress_GPa": [-1.34, 0.0, 1.36], "volume_change_per_unit_strain": 0.27, "band_gap_eV": [2.968, 2.944, 2.923], "charge_+3": {"direction": ["[1 0 0]", null, "[0 1 0]"], "change_in_formation_energy_meV": [-34, 0, -35], "the_same_at_the_conduction_band_meV": [38, 0, -99], "mean_distance_from_H_to_its_1_nearest_O_Å": [0.988, 0.984, 0.986], "mean_distance_from_an_empty_site_of_O_to_its_neighbours_Å": [2.32, 2.323, 2.326]}}}, "run_times": ["HSE06 relaxation and search for lower states of the perfect supercell, in the DFT code (120 atoms): 27 s on one H200.", "HSE06 relaxation and search for lower states, in the DFT code (120 atoms): 44 s on one H200.", "HSE06 relaxations and searches for lower states under strain of the perfect supercell, in the DFT code, 3 runs (120 atoms): 38 to 43 s each on one H200.", "HSE06 relaxations and searches for lower states under strain of the perfect supercell, in the DFT code (120 atoms): 67 s on one H100.", "HSE06 relaxations and searches for lower states under strain, in the DFT code (120 atoms): 156 s on one H200.", "DD-r²SCAN relaxation and search for lower states of the perfect supercell, in the DFT code (120 atoms): 31 s on one H200.", "DD-r²SCAN relaxation and search for lower states, in the DFT code (120 atoms): 48 s on one H200.", "r²SCAN relaxation and search for lower states of the perfect supercell, in the DFT code (120 atoms): 69 s on 8 vCPUs (AMD EPYC).", "r²SCAN relaxation and search for lower states, in the DFT code (120 atoms): 86 s on 8 vCPUs (AMD EPYC)."]}